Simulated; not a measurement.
{"material": "Amm2 BaTiO₃(100) on Cmcm Sr₃Sn₂O₇(100)", "family": "junctions of semiconductors and insulators", "design": {"substrate": "Sr3Sn2O7", "film": "BaTiO3 Amm2", "fit": 1}, "method": "One abrupt interface between two stoichiometric slabs in vacuum, at 0 K, with the film strained to the substrate. Indices are on the axes of each space group's standard setting. Each crystal was relaxed beforehand in r²SCAN+rVV10 in VASP. The learned potential PET-MAD ranked its faces and endings, and with D3 chose the arrangement, and but for magnetic metals and some other magnets set the film's thinning and inner displacements and each slab's far face, which DFT holds as they are. r²SCAN+rVV10 in our DFT code (PAW, 480 eV, dipole correction) relaxed up to 6 Å on each side of the interface, and the same atoms of each slab alone, for up to three pairs of endings. The values are those of the pair with the highest work of separation less the cost of its two cuts, which is the potential's less what the bare slabs gain in DFT. Band edges are those of the unstrained bulk crystals in HSE06, plus any spin–orbit shift from r²SCAN in VASP, lined up by the atoms' potentials in each slab's middle, and followed to the interface along any field there.", "check_against_measurements": {"summary": "The valence offsets were compared with published measurements on 103 pairs, whatever face was measured, and the conduction offsets on 40, many of them derived from measured gaps. They were 0.91 and 0.93 eV off (root mean square). Half of the valence offsets were within 0.38 eV, but 19 missed by over 1 eV, and the worst by 3.9 eV. Sorted afterwards, those with a face that is said to be made neutral by a partly filled plane, or with a warning of a field, did no better than predicting no change, and those with a gap of over 6 eV were about 1.2 eV off. The work and the dipole are unchecked. About a fifth of the library was added after this comparison: most of its magnets, ordered alloys and semimetals, every crystal of over 24 atoms, and those with Pr, Nd or a noble gas.", "properties": {"valence offset": {"bar": "missed, with a mean error in a change of 0.92 eV, against a bar of 0.35 and 1.76 for predicting no change", "least_change_taken_as_resolved": "0.95 eV"}, "conduction offset": {"bar": "missed, with a mean error in a change of 0.70 eV, against a bar of 0.35 and 1.42 for predicting no change", "least_change_taken_as_resolved": "0.95 eV"}}}, "known_limit": "Our DFT code often warns that a k-mesh, which is shifted off Γ, lacks the crystal's symmetry. For 107 bulk crystals with that warning, the HSE06 gaps were within 0.1 eV of VASP's. Its effect on the slabs is untested.", "warnings": ["Nothing tests how far the two crystals would react in time, or whether this interface could be grown. Other faces, endings or oxygen contents can give very different values."], "substrate": {"formula": "Sr3Sn2O7", "space_group": "Cmcm", "lattice_lengths_A": [20.533, 5.791, 5.709], "face": "(100)", "cells_in_the_ending": 1, "outer_planes_before_relaxing": "Sr₂O₂, Sn₂O₂ at 1.9 Å, O₂ at 2.3 Å", "on_the_relaxed_bare_face": "each element's outermost atom lies at a depth of 0.0 Å for O, 0.2 Å for Sr and 2.0 Å for Sn", "hse06_gap_eV": 4.13, "r2scan_rvv10_gap_without_spin_orbit_coupling_eV": 3.16, "spin_orbit_coupling_included": true, "bare_ionisation_energy_eV": 5.35, "bare_electron_affinity_eV": 1.22}, "film": {"formula": "BaTiO3", "space_group": "Amm2", "lattice_lengths_A": [3.972, 5.668, 5.683], "face": "(100)", "cells_in_the_ending": 1, "outer_planes_before_relaxing": "TiO₂, BaO at 2.0 Å", "on_the_relaxed_bare_face": "each element's outermost atom lies at a depth of 0.0 Å for O, 0.1 Å for Ti and 1.9 Å for Ba", "note": "The lattice lengths are the unstrained crystal's, and the bare levels the strained film's.", "hse06_gap_eV": 3.52, "r2scan_rvv10_gap_without_spin_orbit_coupling_eV": 2.44, "spin_orbit_coupling_included": true, "bare_ionisation_energy_eV": 7.43, "bare_electron_affinity_eV": 3.91}, "fit": "2 cells of BaTiO₃(100) on 1 of Sr₃Sn₂O₇(100), with [010] along [001], in 33.1 Å² and 98 atoms; the film is strained by +1.9% and +0.7% in the plane and −0.7% along its normal", "values": {"valence_offset_eV": 0.33, "conduction_offset_eV": -0.28, "work_of_separation_J_per_m2": 2.94, "shortest_distance_across_A": 1.91, "interface_dipole_eV": 2.41, "alignment": "straddling (type I), with the lower conduction edge in BaTiO₃ and the higher valence edge in BaTiO₃"}, "standard_errors": {}, "definitions": {"valence_offset_eV": "The film's valence edge less the substrate's.", "conduction_offset_eV": "The film's conduction edge less the substrate's.", "work_of_separation_J_per_m2": "The energy to part the interface into two relaxed slabs, with the film still strained.", "shortest_distance_across_A": "The shortest distance between an atom of the substrate and one of the film.", "interface_dipole_eV": "How far joining raises the film's levels against the substrate's, from where a common vacuum level puts them."}, "search": ["the learned potential PET-MAD, with D3's dispersion, relaxed 32 placings of 2 pairs of endings, and has a work of separation of 3.02 J/m² for this one", "Sr₃Sn₂O₇ ends, before relaxing and in one cell of its face, in Sr₂O₂, Sn₂O₂ at 1.9 Å, O₂ at 2.3 Å", "BaTiO₃ ends, before relaxing and in one cell of its face, in TiO₂, BaO at 2.0 Å"], "other_endings": ["in the same DFT with BaTiO₃ ending in BaO, TiO₂ at 2.0 Å, which ranks 1.50 J/m² behind: valence offset +0.67 eV, conduction offset +0.06 eV, dipole −0.68 eV and work of separation 1.44 J/m², with a bare ionisation energy of 3.99 eV for BaTiO₃ and Ba–O nearest across (its joined cell's furthest atom, of O, moved 0.30 Å)"], "bonding": "shortest distance across 1.91 Å (Ti–O, the film's atom first); contacts within 1.17 times their covalent radii and 0.7 Å of both atoms' shortest: Ti–O 6.0 per nm² at 1.91–1.93 Å, O–Sr 24.2 per nm² at 2.64–2.86 Å", "structure": {"cell_A": [[5.709, 0.0, 0.0], [0.0, 5.791, 0.0], [0.0, 0.0, 51.2]], "symbols": "O O Sr Sr O O Sn Sn O O Sr Sr O O O O Sn Sn O O Sr Sr O O O O Sr Sr O O Sn Sn O O Sr Sr O O O O Sn Sn O O Sr Sr O O Ba O Ti O O Ba O Ti O O Ba O Ti O O Ba O Ti O O Ba O Ti O O Ba O Ti O O Ba O Ti O O Ba O Ti O O Ba O Ti O O Ba O Ti O O", "substrate_atoms": 48, "positions_from_the_learned_potential_A": [[1.44, 1.78, 6.65], [4.27, 4.01, 6.65], [1.43, 4.23, 6.87], [4.27, 1.55, 6.87], [2.85, 5.78, 8.41], [5.7, 0.0, 8.4], [1.43, 1.44, 8.65], [4.28, 4.35, 8.65], [2.86, 2.89, 8.97], [0.01, 2.9, 8.96], [4.28, 1.47, 10.68], [1.43, 4.32, 10.68], [4.28, 4.74, 10.67], [1.42, 1.05, 10.67], [2.85, 2.9, 12.39], [0.0, 2.9, 12.39], [4.28, 4.35, 12.69], [1.43, 1.44, 12.69], [2.85, 0.0, 12.93], [0.0, 0.0, 12.93], [4.28, 1.51, 14.5], [1.43, 4.28, 14.5], [4.28, 4.03, 14.71], [1.43, 1.76, 14.71], [1.43, 4.65, 16.89], [4.28, 1.14, 16.89], [1.43, 1.39, 17.1], [4.28, 4.41, 17.1], [2.85, 2.9, 18.67], [0.0, 2.9, 18.67], [1.43, 4.34, 18.91], [4.28, 1.45, 18.91], [2.85, 0.0, 19.21], [0.0, 0.0, 19.21], [4.33, 4.36, 20.94], [1.48, 1.44, 20.93], [4.22, 1.82, 20.93], [1.38, 3.98, 20.94], [3.05, 5.58, 22.77], [0.19, 0.22, 22.75], [4.26, 1.46, 22.93], [1.4, 4.33, 22.94], [2.61, 2.68, 23.19], [5.46, 3.12, 23.16], [4.17, 4.28, 24.98], [1.34, 1.38, 24.98], [4.29, 1.27, 24.97], [1.42, 4.6, 24.98], [1.39, 1.34, 44.49], [1.38, 4.38, 44.55], [1.38, 4.19, 42.67], [5.69, 2.91, 42.66], [2.77, 2.91, 42.65], [1.39, 1.36, 40.63], [1.38, 4.37, 40.64], [1.39, 4.17, 38.69], [5.7, 2.92, 38.69], [2.75, 2.93, 38.69], [1.39, 1.36, 36.72], [1.38, 4.37, 36.72], [1.39, 4.17, 34.74], [5.7, 2.92, 34.74], [2.75, 2.93, 34.74], [1.39, 1.36, 32.77], [1.38, 4.37, 32.77], [1.38, 4.16, 30.8], [5.71, 2.94, 30.82], [2.76, 2.94, 30.82], [1.38, 1.36, 28.83], [1.38, 4.33, 28.83], [1.37, 4.18, 26.84], [5.7, 2.94, 26.76], [2.77, 2.94, 26.77], [4.24, 4.24, 44.49], [4.23, 1.48, 44.55], [4.24, 1.3, 42.67], [2.84, 0.01, 42.66], [5.63, 0.02, 42.65], [4.24, 4.26, 40.63], [4.23, 1.48, 40.64], [4.25, 1.28, 38.69], [2.85, 0.03, 38.69], [5.6, 0.04, 38.69], [4.24, 4.26, 36.72], [4.23, 1.48, 36.72], [4.25, 1.28, 34.74], [2.85, 0.03, 34.74], [5.6, 0.04, 34.74], [4.24, 4.26, 32.77], [4.23, 1.48, 32.77], [4.24, 1.27, 30.79], [2.85, 0.04, 30.79], [5.62, 0.04, 30.79], [4.23, 4.24, 28.82], [4.24, 1.52, 28.85], [4.23, 1.25, 26.86], [2.84, 0.04, 26.93], [5.63, 0.02, 26.94]], "relaxed_positions_A": [[1.44, 1.78, 6.65], [4.27, 4.01, 6.65], [1.43, 4.23, 6.87], [4.27, 1.55, 6.87], [2.85, 5.78, 8.41], [5.7, 0.0, 8.4], [1.43, 1.44, 8.65], [4.28, 4.35, 8.65], [2.86, 2.89, 8.97], [0.01, 2.9, 8.96], [4.28, 1.47, 10.68], [1.43, 4.32, 10.68], [4.28, 4.74, 10.67], [1.42, 1.05, 10.67], [2.85, 2.9, 12.39], [0.0, 2.9, 12.39], [4.28, 4.35, 12.69], [1.43, 1.44, 12.69], [2.85, 0.0, 12.93], [0.0, 0.0, 12.93], [4.28, 1.51, 14.5], [1.43, 4.28, 14.5], [4.28, 4.03, 14.71], [1.43, 1.76, 14.71], [1.43, 4.65, 16.89], [4.28, 1.14, 16.89], [1.43, 1.39, 17.1], [4.28, 4.41, 17.1], [2.85, 2.9, 18.67], [0.0, 2.9, 18.67], [1.43, 4.34, 18.91], [4.28, 1.45, 18.91], [2.85, 0.0, 19.21], [0.0, 0.0, 19.21], [4.34, 4.35, 20.95], [1.48, 1.44, 20.95], [4.22, 1.81, 20.93], [1.38, 3.98, 20.93], [3.04, 5.58, 22.75], [0.18, 0.21, 22.74], [4.26, 1.46, 22.93], [1.4, 4.33, 22.94], [2.6, 2.67, 23.18], [5.45, 3.13, 23.14], [4.17, 4.29, 24.99], [1.34, 1.37, 24.99], [4.29, 1.27, 24.96], [1.41, 4.6, 24.97], [1.39, 1.34, 44.48], [1.38, 4.37, 44.54], [1.38, 4.19, 42.66], [5.69, 2.9, 42.65], [2.77, 2.9, 42.65], [1.39, 1.36, 40.63], [1.38, 4.37, 40.64], [1.39, 4.16, 38.68], [5.7, 2.91, 38.68], [2.75, 2.93, 38.68], [1.39, 1.36, 36.71], [1.38, 4.36, 36.71], [1.39, 4.16, 34.74], [5.7, 2.91, 34.74], [2.75, 2.93, 34.74], [1.39, 1.36, 32.76], [1.38, 4.36, 32.76], [1.38, 4.15, 30.8], [5.7, 2.93, 30.81], [2.77, 2.93, 30.81], [1.38, 1.36, 28.83], [1.38, 4.32, 28.82], [1.37, 4.18, 26.85], [5.7, 2.94, 26.75], [2.77, 2.94, 26.76], [4.24, 4.23, 44.48], [4.23, 1.48, 44.54], [4.24, 1.29, 42.66], [2.84, 0.01, 42.65], [5.63, 0.01, 42.65], [4.24, 4.25, 40.63], [4.23, 1.47, 40.64], [4.25, 1.27, 38.68], [2.85, 0.02, 38.68], [5.6, 0.03, 38.68], [4.24, 4.25, 36.71], [4.23, 1.47, 36.71], [4.25, 1.27, 34.74], [2.85, 0.02, 34.74], [5.6, 0.03, 34.74], [4.24, 4.25, 32.76], [4.23, 1.47, 32.76], [4.24, 1.27, 30.8], [2.85, 0.03, 30.78], [5.62, 0.03, 30.78], [4.23, 4.24, 28.82], [4.24, 1.51, 28.84], [4.23, 1.25, 26.86], [2.84, 0.04, 26.91], [5.62, 0.02, 26.93]], "largest_force_eV_per_A": 0.056}, "notes_on_the_results": {"warnings": ["In the slab of BaTiO₃, the elements' potentials have shifted from the bulk's by amounts that differ by 0.25 eV, and their mean places its edges."]}, "run_times": ["structure search with the learned potential PET-MAD and D3 (98 atoms): 317 s on 16 vCPUs (AMD EPYC).", "r²SCAN+rVV10 potentials and edges of a bulk crystal in our DFT code, 2 runs (5 to 24 atoms): 11 to 17 s each on 16 vCPUs (AMD EPYC, Intel Xeon).", "HSE06 band edges of a bulk crystal in our DFT code (24 atoms): 8 s on 60 vCPUs (AMD EPYC).", "HSE06 band edges of a bulk crystal in our DFT code (5 atoms): 19 s on 16 vCPUs (Intel Xeon).", "r²SCAN+rVV10 relaxation of a slab in our DFT code, 5 runs (48 to 98 atoms): 31 to 405 s each on 16 vCPUs (Intel Xeon).", "r²SCAN+rVV10 single point of a slab in our DFT code, 5 runs (48 to 98 atoms): 25 to 137 s each on 16 vCPUs (Intel Xeon)."]}